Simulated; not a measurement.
{"material": "P4/mmm K₂PdCl₄(001) on Pa-3 MgTe₂(100)", "family": "junctions of semiconductors and insulators", "design": {"substrate": "MgTe2", "film": "K2PdCl4", "fit": 1}, "method": "One abrupt interface between two stoichiometric slabs in vacuum, at 0 K, with the film strained to the substrate. Indices are on the axes of each space group's standard setting. Each crystal was relaxed beforehand in r²SCAN+rVV10 in VASP. The learned potential PET-MAD ranked its faces and endings, and with D3 chose the arrangement, and but for magnetic metals and some other magnets set the film's thinning and inner displacements and each slab's far face, which DFT holds as they are. r²SCAN+rVV10 in our DFT code (PAW, 480 eV, dipole correction) relaxed up to 6 Å on each side of the interface, and the same atoms of each slab alone, for up to three pairs of endings. The values are those of the pair with the highest work of separation less the cost of its two cuts, which is the potential's less what the bare slabs gain in DFT. Band edges are those of the unstrained bulk crystals in HSE06, plus any spin–orbit shift from r²SCAN in VASP, lined up by the atoms' potentials in each slab's middle, and followed to the interface along any field there.", "check_against_measurements": {"summary": "The valence offsets were compared with published measurements on 103 pairs, whatever face was measured, and the conduction offsets on 40, many of them derived from measured gaps. They were 0.91 and 0.93 eV off (root mean square). Half of the valence offsets were within 0.38 eV, but 19 missed by over 1 eV, and the worst by 3.9 eV. Sorted afterwards, those with a face that is said to be made neutral by a partly filled plane, or with a warning of a field, did no better than predicting no change, and those with a gap of over 6 eV were about 1.2 eV off. The work and the dipole are unchecked. About a fifth of the library was added after this comparison: most of its magnets, ordered alloys and semimetals, every crystal of over 24 atoms, and those with Pr, Nd or a noble gas.", "properties": {"valence offset": {"bar": "missed, with a mean error in a change of 0.92 eV, against a bar of 0.35 and 1.76 for predicting no change", "least_change_taken_as_resolved": "0.95 eV"}, "conduction offset": {"bar": "missed, with a mean error in a change of 0.70 eV, against a bar of 0.35 and 1.42 for predicting no change", "least_change_taken_as_resolved": "0.95 eV"}}}, "warnings": ["Nothing tests how far the two crystals would react in time, or whether this interface could be grown. Other faces, endings or oxygen contents can give very different values."], "caution": "Some of these results are doubtful; see the notes after them.", "substrate": {"formula": "MgTe2", "space_group": "Pa-3", "lattice_lengths_A": [7.043, 7.043, 7.043], "face": "(100)", "cells_in_the_ending": 1, "outer_planes_before_relaxing": "Te₂, Mg₂ at 0.8 Å, Te₂ at 1.6 Å", "on_the_relaxed_bare_face": "each element's outermost atom lies at a depth of 0.0 Å for Te and 1.1 Å for Mg", "hse06_gap_eV": 1.74, "r2scan_rvv10_gap_without_spin_orbit_coupling_eV": 1.33, "spin_orbit_coupling_included": true, "bare_ionisation_energy_eV": 5.51, "bare_electron_affinity_eV": 3.77}, "film": {"formula": "K2PdCl4", "space_group": "P4/mmm", "lattice_lengths_A": [7.004, 7.004, 4.011], "face": "(001)", "cells_in_the_ending": 1, "outer_planes_before_relaxing": "K, PdCl₄ at 2.0 Å (the cut goes through a plane of K₂, and leaves it partly filled, with K)", "on_the_relaxed_bare_face": "each element's outermost atom lies at a depth of 0.0 Å for K, 1.6 Å for Cl and 1.7 Å for Pd", "note": "The lattice lengths are the unstrained crystal's, and the bare levels the strained film's.", "hse06_gap_eV": 3.05, "r2scan_rvv10_gap_without_spin_orbit_coupling_eV": 1.65, "spin_orbit_coupling_included": true, "bare_ionisation_energy_eV": 5.11, "bare_electron_affinity_eV": 2.06}, "fit": "1 cell of K₂PdCl₄(001) on 1 of MgTe₂(100), with [100] along [010], in 49.6 Å² and 77 atoms; the film is strained by +0.5% and +0.5% in the plane and −0.2% along its normal", "values": {"valence_offset_eV": -0.67, "conduction_offset_eV": 0.63, "work_of_separation_J_per_m2": 0.2, "shortest_distance_across_A": 3.5, "interface_dipole_eV": -1.08, "alignment": "straddling (type I), with the lower conduction edge in MgTe₂ and the higher valence edge in MgTe₂"}, "standard_errors": {}, "definitions": {"valence_offset_eV": "The film's valence edge less the substrate's.", "conduction_offset_eV": "The film's conduction edge less the substrate's.", "work_of_separation_J_per_m2": "The energy to part the interface into two relaxed slabs, with the film still strained.", "shortest_distance_across_A": "The shortest distance between an atom of the substrate and one of the film.", "interface_dipole_eV": "How far joining raises the film's levels against the substrate's, from where a common vacuum level puts them."}, "search": ["the learned potential PET-MAD, with D3's dispersion, relaxed 32 placings, and has a work of separation of 0.24 J/m² for this one", "MgTe₂ ends, before relaxing and in one cell of its face, in Te₂, Mg₂ at 0.8 Å, Te₂ at 1.6 Å", "K₂PdCl₄ ends, before relaxing and in one cell of its face, in K, PdCl₄ at 2.0 Å (the cut goes through a plane of K₂, and leaves it partly filled, with K)"], "other_endings": [], "bonding": "shortest distance across 3.50 Å (Pd–Te, the film's atom first); contacts within 1.17 times their covalent radii and 0.7 Å of both atoms' shortest: K–Te 6.0 per nm² at 3.63–3.97 Å, K–Mg 2.0 per nm² at 3.67 Å", "structure": {"cell_A": [[7.043, 0.0, 0.0], [0.0, 7.043, 0.0], [0.0, 0.0, 57.6]], "symbols": "Te Te Mg Mg Te Te Te Te Mg Mg Te Te Te Te Mg Mg Te Te Te Te Mg Mg Te Te Te Te Mg Mg Te Te Te Te Mg Mg Te Te Te Te Mg Mg Te Te K Pd Cl Cl Cl Cl K K Pd Cl Cl Cl Cl K K Pd Cl Cl Cl Cl K K Pd Cl Cl Cl Cl K K Pd Cl Cl Cl Cl K", "substrate_atoms": 42, "positions_from_the_learned_potential_A": [[4.35, 6.11, 6.76], [6.22, 2.59, 6.75], [6.91, 7.02, 7.83], [3.66, 3.49, 7.83], [2.73, 0.72, 8.28], [0.8, 4.24, 8.28], [4.34, 4.35, 10.42], [6.22, 0.83, 10.42], [0.04, 3.55, 11.1], [3.48, 0.03, 11.1], [2.72, 2.72, 11.94], [0.8, 6.25, 11.94], [4.32, 6.25, 13.87], [6.25, 2.72, 13.87], [0.0, 0.0, 14.67], [3.52, 3.52, 14.67], [2.72, 0.8, 15.46], [0.8, 4.32, 15.46], [4.32, 4.32, 17.39], [6.25, 0.8, 17.39], [0.0, 3.52, 18.19], [3.52, 0.0, 18.19], [2.72, 2.72, 18.98], [0.8, 6.25, 18.98], [4.32, 6.25, 20.91], [6.25, 2.72, 20.91], [0.0, 0.0, 21.71], [3.52, 3.52, 21.71], [2.72, 0.8, 22.51], [0.8, 4.32, 22.51], [4.32, 4.32, 24.43], [6.25, 0.8, 24.43], [6.99, 3.51, 25.27], [3.56, 7.01, 25.25], [2.68, 2.68, 25.91], [0.82, 6.23, 25.99], [4.34, 6.33, 28.09], [6.25, 2.82, 28.1], [0.2, 0.08, 28.6], [3.33, 3.5, 28.48], [2.77, 0.94, 29.68], [0.84, 4.47, 29.67], [1.23, 1.46, 50.85], [1.23, 4.98, 49.11], [2.88, 3.35, 49.18], [6.62, 6.61, 49.16], [6.64, 3.33, 49.15], [2.87, 6.63, 49.15], [1.24, 1.46, 47.09], [4.75, 4.98, 47.21], [1.23, 4.98, 45.13], [2.91, 3.37, 45.14], [6.6, 6.6, 45.13], [6.66, 3.31, 45.13], [2.84, 6.66, 45.13], [1.23, 1.46, 43.13], [4.75, 4.99, 43.13], [1.23, 4.98, 41.13], [2.91, 3.37, 41.13], [6.6, 6.6, 41.13], [6.66, 3.31, 41.13], [2.84, 6.66, 41.13], [1.23, 1.46, 39.13], [4.75, 4.99, 39.13], [1.23, 4.98, 37.13], [2.91, 3.37, 37.13], [6.6, 6.6, 37.13], [6.66, 3.31, 37.13], [2.84, 6.66, 37.13], [1.22, 1.48, 35.03], [4.76, 4.95, 35.16], [1.22, 4.96, 33.07], [2.85, 3.29, 33.03], [6.67, 6.64, 33.07], [6.6, 3.33, 33.13], [2.88, 6.57, 33.23], [4.75, 5.05, 31.45]], "relaxed_positions_A": [[4.35, 6.11, 6.76], [6.22, 2.59, 6.75], [6.91, 7.02, 7.83], [3.66, 3.49, 7.83], [2.73, 0.72, 8.28], [0.8, 4.24, 8.28], [4.34, 4.35, 10.42], [6.22, 0.83, 10.42], [0.04, 3.55, 11.1], [3.48, 0.03, 11.1], [2.72, 2.72, 11.94], [0.8, 6.25, 11.94], [4.32, 6.25, 13.87], [6.25, 2.72, 13.87], [0.0, 0.0, 14.67], [3.52, 3.52, 14.67], [2.72, 0.8, 15.46], [0.8, 4.32, 15.46], [4.32, 4.32, 17.39], [6.25, 0.8, 17.39], [0.0, 3.52, 18.19], [3.52, 0.0, 18.19], [2.72, 2.72, 18.98], [0.8, 6.25, 18.98], [4.32, 6.25, 20.91], [6.25, 2.72, 20.91], [0.0, 0.0, 21.71], [3.52, 3.52, 21.71], [2.72, 0.8, 22.51], [0.8, 4.32, 22.51], [4.32, 4.32, 24.43], [6.25, 0.8, 24.43], [6.99, 3.51, 25.28], [3.56, 7.01, 25.26], [2.68, 2.68, 25.92], [0.82, 6.24, 26.0], [4.33, 6.34, 28.09], [6.26, 2.82, 28.08], [0.23, 0.09, 28.63], [3.31, 3.53, 28.49], [2.79, 0.96, 29.72], [0.81, 4.47, 29.69], [1.23, 1.45, 50.85], [1.24, 4.97, 49.12], [2.89, 3.34, 49.18], [6.63, 6.61, 49.16], [6.64, 3.33, 49.15], [2.87, 6.62, 49.16], [1.24, 1.45, 47.1], [4.76, 4.97, 47.21], [1.24, 4.97, 45.14], [2.91, 3.36, 45.14], [6.6, 6.59, 45.14], [6.67, 3.3, 45.14], [2.85, 6.65, 45.14], [1.24, 1.45, 43.14], [4.76, 4.98, 43.14], [1.24, 4.97, 41.14], [2.91, 3.36, 41.14], [6.6, 6.59, 41.14], [6.67, 3.3, 41.14], [2.85, 6.65, 41.13], [1.24, 1.45, 39.14], [4.76, 4.98, 39.13], [1.24, 4.97, 37.13], [2.91, 3.36, 37.14], [6.6, 6.59, 37.13], [6.67, 3.3, 37.13], [2.85, 6.65, 37.13], [1.23, 1.47, 35.07], [4.77, 4.95, 35.19], [1.23, 4.95, 33.12], [2.84, 3.29, 33.05], [6.68, 6.65, 33.1], [6.6, 3.33, 33.16], [2.88, 6.57, 33.26], [4.76, 5.05, 31.5]], "largest_force_eV_per_A": 0.026}, "notes_on_the_results": {"warnings": ["K₂PdCl₄'s bare levels, and so the dipole, are those of its partly filled plane, and may be far from a real surface's. So may the line-up, where the crystals hardly bond."]}, "run_times": ["structure search with the learned potential PET-MAD and D3 (77 atoms): 100 s on 16 vCPUs (Intel Xeon).", "r²SCAN+rVV10 potentials and edges of a bulk crystal in our DFT code, 2 runs (7 to 12 atoms): 6 s each on 16 vCPUs (AMD EPYC, Intel Xeon).", "HSE06 band edges of a bulk crystal in our DFT code, 2 runs (7 to 12 atoms): 6 to 18 s each on 16 vCPUs (AMD EPYC).", "r²SCAN+rVV10 relaxation of a slab in our DFT code, 3 runs (35 to 77 atoms): 27 to 64 s each on 16 vCPUs (AMD EPYC, Intel Xeon).", "r²SCAN+rVV10 single point of a slab in our DFT code, 3 runs (35 to 77 atoms): 28 to 192 s each on 16 vCPUs (AMD EPYC, Intel Xeon)."]}